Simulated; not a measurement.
{"formula": "SrLa2IrO6", "space_group": "P2_1/c", "property": "magnetic ordering temperature, exchange couplings and magnons", "method": {"name": "r²SCAN fit to collinear orders' energies, with a classical Monte Carlo", "program": "The DFT code and UppASD 6.0.2", "known_error": "On insulators in our tests, it came within a quarter of the measured ordering temperature for 8 of 17, and was mostly too high."}, "notes": ["The couplings are from the energies of collinear orders, with the relaxed crystal held. 17 runs were made, in cells of up to 40 atoms. The k-meshes have 32 to 72 points.", "The Curie–Weiss temperature is much rougher than an ordering temperature, and can have the wrong sign where couplings compete.", "A coupling's neighbours are the number of such pairs that an atom of its first site has, on average.", "With the same couplings, quantum spins S would have mean-field and Curie–Weiss temperatures (S + 1)/S times as large as these classical ones.", "The values leave out spin–orbit coupling.", "The remaining notes are on the crystal's structure and ground state.", "The ground state's band edges weren't searched for again with spin–orbit coupling, so its gap with that may be too wide. The ground state's two gaps alone don't show whether spin–orbit coupling has inverted the bands.", "With spin–orbit coupling a gap in r²SCAN is usually too narrow, unless the bands are inverted, so it needn't be nearer the real one than the gap without.", "The magnetic orders were compared without spin–orbit coupling, which is strong on Ir, and can change which is lowest.", "r²SCAN can choose the wrong magnetic order, or give one to a crystal that really has none."], "caution": "Some of these results are doubtful; see the notes after them.", "structure": {"cell": {"a": 5.729, "b": 6.09, "c": 10.166, "beta": 124.54}, "sites": [["La", "4e", 0.2287, 0.0588, 0.7445], ["Sr", "2a", 0, 0, 0], ["Ir", "2d", 0.5, 0, 0.5], ["O", "4e", 0.1578, 0.1684, 0.4495], ["O", "4e", 0.2657, 0.7224, 0.4259], ["O", "4e", 0.4006, 0.0655, 0.2737]], "relaxed_in": "r²SCAN", "starting_structure": "a guess, made by putting other elements into a known structure and scaling its cell"}, "values": {"neel_temperature_K": null, "mean_field_temperature_K": 8.6, "curie_weiss_temperature_K": -0.83, "model_keeps_the_order": true, "magnon_bandwidth_meV": 5.7, "fastest_magnon_speed_km_per_s": 2.6, "mean_spins_with_what_they_induce_μB": {"Ir": 1.0}, "chief_couplings": [{"pair": "Ir–Ir", "distance_Å": 5.73, "neighbours": 2, "spins": "opposed", "J_meV": -0.63}, {"pair": "Ir–Ir", "distance_Å": 5.91, "neighbours": 4, "spins": "parallel", "J_meV": 0.2}, {"pair": "Ir–Ir", "distance_Å": 5.93, "neighbours": 4, "spins": "opposed", "J_meV": 0.1}, {"pair": "Ir–Ir", "distance_Å": 6.09, "neighbours": 2, "spins": "parallel", "J_meV": 0.09}, {"pair": "Ir–Ir", "distance_Å": 8.37, "neighbours": 2, "spins": "opposed", "J_meV": -0.21}, {"pair": "Ir–Ir", "distance_Å": 8.37, "neighbours": 2, "spins": "opposed", "J_meV": 0.03}]}, "ground_state": {"method": "r²SCAN", "program": "dft", "energy_above_hull_meV_per_atom": 75, "magnetic_order": "antiferromagnetic"}, "notes_on_the_results": {"notes": ["They are fitted to E = −Σ J e·e over pairs of unit vectors, so a positive J favours parallel spins. There are 6 couplings, out to 8.4 Å, which take in those of longer bonds. The fit has no separate term for one bond within that reach, at 8.36 Å, so its coupling is either missing or taken in by others. The fit misses the energies by 0.01 meV per spin, where those energies span 2.4 meV per spin.", "All of one atom's couplings add up to: Ir +2.21 meV. In such a sum each counts as positive where it favours this order. In the model, parallel spins lie 1.2 meV per spin above this order, with the structure held.", "This order isn't quite stable in the model, but cooling it in UppASD finds nothing that is lower by a thousandth of its energy.", "In a classical Monte Carlo (UppASD) it orders at 5.5 K, against 8.6 K in mean field. In two directions or three the order has next to no stiffness against a slow twist, since its couplings are weak there, or cancel. The Monte Carlo's figure then rests on what little holds the order together, and on the shape of the sample that was simulated, so it isn't given as a value. Whether and where the real crystal orders would also depend on quantum fluctuations and on the anisotropy, which is left out.", "The magnons are from linear spin-wave theory without anisotropy. The long waves' speed in the slowest direction couldn't be settled.", "The remaining notes are on the crystal's structure and ground state.", "Without a U, the gap in r²SCAN of a compound with moments on an open d shell can be several times too narrow.", "Spin–orbit coupling takes the ground state's largest spin moment from 0.49 to 0.26 μB."]}, "run_times": {"this_property": ["r²SCAN single point, 17 runs (spin-polarised): from 12 s (20 atoms, 72 k-points) to 33 s (40 atoms, 32 k-points) on 16 vCPUs (AMD EPYC), summing to 6.2 min.", "UppASD, classical Heisenberg Monte Carlo temperature scan with the model's ground state and spin waves (4 spins and 32 couplings per cell, supercells of some thousands of spins): 18 s on 16 vCPUs (Intel Xeon).", "Together these used 1.7 vCPU-hours."]}}